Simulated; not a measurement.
{"formula": "La3YBi5", "space_group": "P6_3/mcm", "property": "orbital make-up of the electronic states", "method": {"name": "r²SCAN+rVV10, with Löwdin's projections of the states", "program": "our DFT code", "known_error": "In our tests on 61 crystals, our DFT code and VASP agreed within 0.05 eV on a centre and 1 point on a share nine times in ten, but another choice of orbitals often changes a share by 10 to 60% of itself, and typically moves a centre by 0.1 eV, or by 0.3 for an early metal's d and 0.7 for a metal's p."}, "notes": ["Our DFT code projects the states on free atoms' orbitals, made orthogonal by Löwdin's method, and our own script averages over energy, so counts and shares are approximate.", "A shell's centre is the mean energy of the middle 80% of its filled states, over all its element's atoms, and its marks are the means around their 10% and 90% points. Its count includes its share of the bonds, so a formally empty shell has one too.", "Energies are from the Fermi level, and states are counted down to −12 eV, or −17 for La 5d, Y 4d, Bi 6s and Bi 6p. A shell may have gaps between its marks, so its centre is a mean and needn't be a level. Weight in a distant band can pull a mark far out, and the centre too.", "Densities of states are of both spins, and are converged to about 5%, except beside narrow peaks and in dips. Those at the Fermi level are averaged over about 0.1 eV, so beside a steep edge they take in its tail.", "The rest of the states lies in shells that aren't named, such as most elements' outer s, or in no orbital, as between the atoms. Most metals' empty p shells aren't projected on, so their neighbours' counts and shares take in part of that weight.", "The d shells of La and Y are wide enough to take in part of the neighbours' states, so their weight in the filled states and at the Fermi level can be too high.", "The f shell of La is empty in the free atom, so its count is mixed in from other states, and its weight in the filled states and at the Fermi level depends much on the projection.", "These states are calculated without spin–orbit coupling, which would split Bi 6p."], "values": {"filled_shells": {"La 5d": {"electrons_per_atom": 2.0, "centre_eV": null, "lower_mark_eV": null, "upper_mark_eV": -0.6}, "La 4f": {"electrons_per_atom": 0.2, "centre_eV": -1.11, "lower_mark_eV": -3.7, "upper_mark_eV": -0.2}, "Y 4d": {"electrons_per_atom": 2.1, "centre_eV": null, "lower_mark_eV": null, "upper_mark_eV": -0.5}, "Bi 6s": {"electrons_per_atom": 1.7, "centre_eV": -10.51, "lower_mark_eV": -11.2, "upper_mark_eV": -8.7}, "Bi 6p": {"electrons_per_atom": 3.5, "centre_eV": -2.04, "lower_mark_eV": -3.6, "upper_mark_eV": -0.6}}, "states_at_the_fermi_level_per_eV_per_atom": 0.37, "mean_states_per_eV_per_atom_in_ranges_from_the_fermi_level": {"−1.5 to 0 eV": 0.74, "−0.3 to 0 eV": 0.49, "0 to 0.3 eV": 0.34, "0 to 1.5 eV": 0.46}, "shares_at_the_fermi_level_percent": {"Bi 6p": 62, "La 5d": 17, "Y 4d": 8, "La 4f": 8, "Bi 6s": 2, "the rest": 3}, "states_at_the_fermi_level_per_eV_per_atom_of_its_element": {"La 5d": 0.18, "La 4f": 0.086, "Y 4d": 0.28, "Bi 6s": 0.012, "Bi 6p": 0.41}}, "structure": {"cell": {"a": 9.871, "c": 6.683}, "sites": [["La", "6g", 0.3827, 0, 0.25], ["Y", "2b", 0, 0, 0], ["Bi", "4d", "1/3", "2/3", 0], ["Bi", "6g", 0.7312, 0, 0.25]], "relaxed_in": "r²SCAN+rVV10", "starting_structure": "a guess, made by putting other elements into another crystal's structure, and relaxing or resizing it with learned potentials"}, "ground_state": {"method": "r²SCAN+rVV10", "program": "our DFT code", "energy_above_hull_meV_per_atom": 38, "magnetic_order": "none"}, "notes_on_the_results": {"notes": ["Part of La 5d lies far down, among the s bands, which pull its lower mark down to −7.8 eV, and can pull its centre too, which comes out at −2.15 eV, so neither is given as a value.", "Part of Y 4d lies far down, among the s bands, which pull its lower mark down to −7.5 eV, and can pull its centre too, which comes out at −2.01 eV, so neither is given as a value.", "Within 1.5 eV of the Fermi level the density of states, per eV and atom and averaged over about 0.1 eV, is highest (1.19) at −0.95 eV. It stays above half of that from −2.68 to −0.23 eV, which reaches beyond those 1.5 eV. Within 1.5 eV of the Fermi level it is lowest (0.12) at +0.95 eV."]}, "run_times": {"this_property": ["Our DFT code, r²SCAN+rVV10 single point with density of states (18 atoms, 96 k-points, 640-point k-mesh for the density of states): 49 s on 16 vCPUs (AMD EPYC)."]}}